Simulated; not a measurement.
{"formula": "Mg2AgGa7", "space_group": "P-4m2", "property": "plasma frequency and Fermi velocity", "method": {"name": "r²SCAN", "program": "The DFT code and BoltzTraP2 26.3.1", "known_error": "In our tests on 28 metals, its plasma frequencies missed the measured ones by 13% in the median and were mostly too high, most of all in the magnets Fe and FeSn, at 1.7 and 2.6 times the measured."}, "notes": ["BoltzTraP2 interpolated the bands from 693 irreducible k-points. The sums over the Fermi surface are at 300 K, without spin–orbit coupling. The plasma frequency is Drude's, unscreened. All electrons are taken to have one mean free path λ, which isn't calculated. Correlations that make electrons heavier are left out."], "values": {"plasma_frequency_eV": 5.88, "rms_fermi_velocity_1e5_m_per_s": 10.1, "resistivity_times_mean_free_path_1e-16_ohm_m2": 14.9, "lowest_plasma_frequency_eV": 3.74, "highest_plasma_frequency_eV": 6.69, "resistivity_times_mean_free_path_along_best_axis_1e-16_ohm_m2": 11.7, "resistivity_times_mean_free_path_along_worst_axis_1e-16_ohm_m2": 32.5}, "structure": {"cell": {"a": 4.1, "c": 11.269}, "sites": [["Mg", "2g", 0, 0.5, 0.223], ["Ag", "1a", 0, 0, 0], ["Ga", "1b", 0.5, 0.5, 0], ["Ga", "1c", 0.5, 0.5, 0.5], ["Ga", "1d", 0, 0, 0.5], ["Ga", "2g", 0, 0.5, 0.6407], ["Ga", "2g", 0, 0.5, 0.8552]], "relaxed_in": "r²SCAN", "starting_structure": "a guess, made by putting other elements into another crystal's structure, and relaxing or resizing it with learned potentials"}, "ground_state": {"method": "r²SCAN", "program": "dft", "energy_above_hull_meV_per_atom": 78, "magnetic_order": "none"}, "notes_on_the_results": {"notes": ["The plasma frequency is 6.69 eV in the ab plane and 3.74 along c, with a root mean square of 5.88. On their own k-mesh, these sums have 0.25 states per eV and atom at the Fermi level.", "The resistivity times λ is 11.7 × 10⁻¹⁶ Ω m² in the ab plane and 32.5 along c, with a harmonic mean of 14.9."]}, "run_times": {"this_property": ["r²SCAN single point with band energies (10 atoms, 256 k-points, bands at 50 k-points): 25 s on 4 vCPUs (AMD EPYC).", "r²SCAN single point with band energies, 6 runs (10 atoms, 256 k-points): from 10 s (bands at 115 k-points) to 28 s (bands at 320 k-points) on 16 vCPUs (AMD EPYC), summing to 2.1 min.", "BoltzTraP2, band interpolation and Boltzmann transport, 4 runs (10 atoms, 7 bands): from 13 s (50 irreducible k-points) to 17 s (693 irreducible k-points) on 4 vCPUs (Intel Xeon), summing to 60 s.", "Together these used 39 vCPU-minutes."]}}